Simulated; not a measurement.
{"series": "Single impacts of Kr at 50 eV on bare Si(100), with buckled dimers (p(2×2)), along the normal", "what_changes": "the aim", "about": "These values are gathered from the members' own records, and the series may have further members that aren't given here. A pair of members is compared in the methods that have both. The methods disagree on it if two put it in opposite orders, each by more than any stated margin, and it's otherwise too close to tell if one is within that margin. Signs are counted likewise. A percentage is null where the mean size is within the margin. Agreement between methods doesn't show that they're right.", "quantities": [{"quantity": "the share of its energy that the projectile takes away, in %", "methods_and_checks": ["Each value is from one trajectory of a neutral atom into a slab at rest, by Born–Oppenheimer dynamics in VASP in the functional that is named. It hasn't been checked against measurements. The periodic cells are small, which can change what leaves and the damage. Such cells were tested against much larger ones with Ar, on a learned potential. Where either cell lost an atom off its top, both lost as many in about 70%. The counts of broken bonds differed by 28% of their mean. Bonds are judged by distance."], "members": [{"member": "a point 0.1 Å from the highest Si atom", "note": "In r²SCAN: The Kr is still trapped at the end, and once relaxed lies 3.9 Å beneath the host's top, 2.75 Å from the nearest Si. Nothing leaves within 539 fs. Once relaxed, atoms of the slab that have moved by over 1 Å: 7 Si (the deepest began 5.5 Å beneath the host's top), of which 1 took a like atom's place. The furthest move is 6.28 Å. Bonds between its remaining atoms that are broken: 11 Si–Si. New ones: 20 Si–Si (2.34 to 2.77 Å). Its own record lists a doubt.", "r²SCAN": 0.0}, {"member": "point 1 of an evenly scattered sequence", "note": "In r²SCAN: The Kr is reflected, and keeps 1.39 eV (2.8% of its energy). Nothing else leaves within 726 fs. Once relaxed, atoms of the slab that have moved by over 1 Å: 15 Si (the deepest began 5.5 Å beneath the host's top), of which 1 took a like atom's place. The furthest move is 6.20 Å. Bonds between its remaining atoms that are broken: 18 Si–Si. New ones: 25 Si–Si (2.24 to 2.69 Å). Its own record lists a doubt.", "r²SCAN": 2.8}]}, {"quantity": "the projectile's greatest depth beneath the host's highest atom, in Å", "methods_and_checks": ["Each value is from one trajectory of a neutral atom into a slab at rest, by Born–Oppenheimer dynamics in VASP in the functional that is named. It hasn't been checked against measurements."], "members": [{"member": "a point 0.1 Å from the highest Si atom", "note": "Its own record lists a doubt.", "r²SCAN": 4.4}, {"member": "point 1 of an evenly scattered sequence", "note": "Its own record lists a doubt.", "r²SCAN": 4.65}]}, {"quantity": "the greatest kinetic energy of any of the slab's atoms, in eV", "methods_and_checks": ["Each value is from one trajectory of a neutral atom into a slab at rest, by Born–Oppenheimer dynamics in VASP in the functional that is named. It hasn't been checked against measurements."], "members": [{"member": "a point 0.1 Å from the highest Si atom", "note": "Its own record lists a doubt.", "r²SCAN": 30.85}, {"member": "point 1 of an evenly scattered sequence", "note": "Its own record lists a doubt.", "r²SCAN": 10.05}]}, {"quantity": "the potential energy at the step with the greatest force on the projectile, in eV", "methods_and_checks": ["Single points in VASP on structures from one r²SCAN trajectory for each member, counted from the slab at rest and the projectile far away. All the methods share those structures, and what an impact leaves is partly chance, so their agreement doesn't make a jump between members a trend. No such energy has been checked against a measurement."], "members": [{"member": "a point 0.1 Å from the highest Si atom", "note": "Its own record lists a doubt.", "r²SCAN": 11.97, "r²SCAN+rVV10": 11.82, "PBEsol": 11.39, "RPBE": 12.52}, {"member": "point 1 of an evenly scattered sequence", "note": "Its own record lists a doubt.", "r²SCAN": 12.73, "r²SCAN+rVV10": 12.52, "PBEsol": 11.69, "RPBE": 13.17}], "agreement": {"margin": 0.2, "all methods": {"on_each_member's_sign": {"agree": 2, "disagree": 0}, "on_each_pair's_order": {"agree": 1, "disagree": 0}}, "r²SCAN+rVV10 against r²SCAN": {"on_each_member's_sign": {"agree": 2, "disagree": 0}, "on_each_pair's_order": {"agree": 1, "disagree": 0}, "mean_difference": -0.18, "mean_absolute_difference_as_percent_of_the_mean_size": 1.5, "mean_absolute_difference_in_changes_between_members_as_percent_of_their_mean_size": 7.9}, "PBEsol against r²SCAN": {"on_each_member's_sign": {"agree": 2, "disagree": 0}, "on_each_pair's_order": {"agree": 1, "disagree": 0}, "mean_difference": -0.81, "mean_absolute_difference_as_percent_of_the_mean_size": 6.6, "mean_absolute_difference_in_changes_between_members_as_percent_of_their_mean_size": 60.5}, "RPBE against r²SCAN": {"on_each_member's_sign": {"agree": 2, "disagree": 0}, "on_each_pair's_order": {"agree": 1, "disagree": 0}, "mean_difference": 0.495, "mean_absolute_difference_as_percent_of_the_mean_size": 4.0, "mean_absolute_difference_in_changes_between_members_as_percent_of_their_mean_size": 14.5}}}, {"quantity": "the lasting energy of the relaxed slab and of all that left it, in eV", "methods_and_checks": ["Single points in VASP on structures from one r²SCAN trajectory for each member, counted from the slab at rest and the projectile far away. All the methods share those structures, and what an impact leaves is partly chance, so their agreement doesn't make a jump between members a trend. No such energy has been checked against a measurement. The periodic cells are small, which can change what leaves and the damage. Such cells were tested against much larger ones with Ar, on a learned potential. Where either cell lost an atom off its top, both lost as many in about 70%. The counts of broken bonds differed by 28% of their mean. Bonds are judged by distance."], "members": [{"member": "a point 0.1 Å from the highest Si atom", "note": "One k-point couples the damage to its periodic images, so each method's value includes +1.45 eV, by which a shifted 2×2 mesh changes r²SCAN's on the same structures. Its own record lists a doubt.", "r²SCAN": 12.81, "r²SCAN+rVV10": 12.49, "PBEsol": 10.03, "RPBE": 11.91}, {"member": "point 1 of an evenly scattered sequence", "note": "One k-point couples the damage to its periodic images, so each method's value includes +1.63 eV, by which a shifted 2×2 mesh changes r²SCAN's on the same structures. Its own record lists a doubt.", "r²SCAN": 9.2, "r²SCAN+rVV10": 9.03, "PBEsol": 6.82, "RPBE": 8.22}], "agreement": {"margin": 0.3, "all methods": {"on_each_member's_sign": {"agree": 2, "disagree": 0}, "on_each_pair's_order": {"agree": 1, "disagree": 0}}, "r²SCAN+rVV10 against r²SCAN": {"on_each_member's_sign": {"agree": 2, "disagree": 0}, "on_each_pair's_order": {"agree": 1, "disagree": 0}, "mean_difference": -0.245, "mean_absolute_difference_as_percent_of_the_mean_size": 2.2, "mean_absolute_difference_in_changes_between_members_as_percent_of_their_mean_size": 4.2}, "PBEsol against r²SCAN": {"on_each_member's_sign": {"agree": 2, "disagree": 0}, "on_each_pair's_order": {"agree": 1, "disagree": 0}, "mean_difference": -2.58, "mean_absolute_difference_as_percent_of_the_mean_size": 23.4, "mean_absolute_difference_in_changes_between_members_as_percent_of_their_mean_size": 11.1}, "RPBE against r²SCAN": {"on_each_member's_sign": {"agree": 2, "disagree": 0}, "on_each_pair's_order": {"agree": 1, "disagree": 0}, "mean_difference": -0.94, "mean_absolute_difference_as_percent_of_the_mean_size": 8.5, "mean_absolute_difference_in_changes_between_members_as_percent_of_their_mean_size": 2.2}}}]}